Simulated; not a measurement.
{"material": "amorphous Sb₁₅S₆₄.₆Te₂₀.₄", "family": "chalcogenide glasses", "design": {"Ge": 0, "As": 0, "Sb": 15, "Si": 0, "Ga": 0, "chalcogens": {"S": 76, "Te": 24}}, "nominal_atomic_percent": {"Sb": 15, "S": 64.6, "Te": 20.4}, "method": "One small cell of this glass. Two learned potentials were used, both NEPs fitted to r²SCAN-D3. The second is the first, fitted further with 1,739 structures of Sb with S, Se or Te. The second quenched this cell from the melt, at the density of its own larger glasses. The first's quench, which is also among the runs, only gave the glass's own record its density. r²SCAN-D3 in the DFT code relaxed the atoms without spin, with the volume held, and HSE06 was run on the result. A gap lies between a cell's highest filled and lowest empty levels at Γ. The gap without tail states leaves about four orbitals per hundred atoms out of each band. The formation energy is from the elements' crystals, with no correction. The quench is many orders of magnitude faster than any real melt's, and the glass has no hydrogen or pores, so a deposited film may be denser or lighter. This composition may crystallise or unmix when it is really melted. The potentials' structures are approximate, which can leave the gaps a little too narrow, and the second's haven't been compared with measurements. No glass with Sb and without Ge was compared with measurements.", "check_against_measurements": "None of these values has been checked against measurements.", "atoms_in_the_cell": {"S": 51, "Sb": 12, "Te": 16}, "shows_crystalline_order": false, "formation_energy_ev_per_atom": -0.007, "r2scan_gap_ev": null, "r2scan_gap_without_tail_states_ev": 1.491, "hse06_gap_ev": null, "hse06_gap_without_tail_states_ev": 1.976, "relaxation": {"converged": true, "largest_force_left_ev_per_angstrom": 0.041}, "structure_from_the_learned_potential": {"cubic_cell_side_angstrom": 13.208, "positions_angstrom": {"S": [[4.774, 9.003, 1.941], [8.91, 0.772, 6.423], [3.713, 12.912, 6.095], [1.612, 11.833, 13.085], [3.355, 1.918, 8.57], [8.011, 9.4, 4.272], [11.725, 12.965, 5.287], [4.03, 0.011, 8.02], [7.895, 3.044, 8.489], [5.185, 7.319, 11.918], [9.104, 12.988, 10.089], [8.758, 1.311, 0.803], [2.191, 9.636, 8.096], [12.671, 11.07, 9.662], [3.738, 1.739, 11.813], [1.273, 10.383, 4.963], [9.757, 4.118, 10.955], [4.227, 9.568, 8.036], [2.363, 1.546, 10.312], [0.163, 2.122, 7.189], [0.106, 4.109, 10.43], [0.593, 7.102, 6.015], [4.681, 9.436, 6.035], [9.013, 10.285, 0.722], [7.013, 4.761, 7.774], [7.212, 1.537, 7.238], [11.887, 3.103, 0.676], [8.751, 5.059, 0.894], [10.167, 8.496, 10.021], [12.348, 8.916, 12.805], [3.339, 0.803, 2.269], [8.652, 7.553, 6.869], [6.823, 10.475, 11.621], [5.37, 4.962, 9.024], [8.275, 7.697, 3.231], [3.541, 11.359, 12.762], [8.863, 7.606, 11.344], [2.394, 10.567, 3.244], [3.829, 3.761, 12.216], [0.998, 3.643, 6.125], [11.785, 12.631, 0.438], [10.773, 5.286, 3.584], [7.269, 10.972, 7.98], [12.261, 7.973, 7.051], [9.315, 9.202, 5.86], [12.813, 5.301, 3.494], [0.166, 7.221, 4.012], [0.104, 6.083, 9.865], [5.509, 5.637, 1.868], [2.115, 2.776, 4.621], [11.682, 10.187, 2.98]], "Sb": [[6.706, 12.31, 9.983], [10.927, 5.165, 12.886], [10.644, 8.573, 1.465], [10.139, 11.951, 2.205], [10.986, 10.428, 11.447], [7.556, 4.575, 12.019], [6.688, 8.404, 10.303], [3.715, 6.977, 2.79], [10.737, 1.391, 12.519], [6.562, 7.693, 0.894], [1.314, 12.577, 2.292], [9.512, 11.951, 7.878]], "Te": [[6.798, 13.184, 3.707], [1.497, 6.504, 0.288], [1.008, 12.625, 5.851], [11.76, 3.035, 8.874], [4.44, 3.485, 5.107], [6.91, 1.791, 12.529], [5.128, 7.061, 5.614], [3.544, 5.864, 7.72], [11.772, 1.517, 3.634], [1.712, 10.616, 10.359], [2.245, 6.866, 10.761], [5.029, 12.529, 1.518], [10.664, 6.172, 7.163], [10.089, 3.336, 4.986], [6.466, 2.691, 3.339], [2.104, 3.84, 0.72]]}}, "structure_relaxed_by_dft": {"cubic_cell_side_angstrom": 13.208, "positions_angstrom": {"S": [[5.637, 9.278, 1.92], [8.633, 0.599, 5.812], [3.53, 12.89, 6.771], [1.468, 11.481, 0.162], [4.244, 1.504, 9.421], [7.883, 9.151, 4.156], [11.383, 12.85, 4.627], [3.691, 12.8, 8.819], [7.929, 2.754, 8.127], [5.702, 7.336, 11.719], [9.386, 13.172, 9.418], [8.66, 1.223, 0.809], [1.74, 9.124, 8.245], [12.835, 11.656, 10.075], [2.626, 2.038, 12.24], [1.403, 10.327, 5.279], [9.746, 3.871, 10.758], [3.871, 9.364, 8.166], [2.607, 2.463, 10.23], [0.967, 2.482, 7.537], [0.1, 4.5, 10.656], [0.353, 7.004, 6.254], [4.485, 9.052, 6.302], [8.985, 9.999, 0.743], [7.437, 4.607, 7.288], [7.058, 1.346, 6.897], [11.998, 2.935, 0.318], [8.729, 4.813, 0.655], [10.182, 9.208, 9.646], [12.194, 9.028, 12.575], [2.453, 0.772, 2.212], [8.527, 7.933, 7.09], [6.818, 10.938, 11.394], [6.427, 5.597, 8.754], [8.428, 7.392, 3.208], [3.398, 10.965, 0.46], [8.959, 7.947, 10.721], [2.486, 10.432, 3.501], [3.758, 3.487, 13.201], [0.993, 3.801, 5.855], [11.716, 12.642, 0.8], [10.888, 5.151, 3.471], [7.198, 11.094, 7.657], [12.034, 7.853, 7.279], [9.294, 9.152, 5.616], [12.901, 5.527, 3.353], [0.118, 7.339, 4.223], [0.67, 6.38, 10.067], [5.622, 5.778, 1.703], [1.784, 2.689, 4.408], [11.6, 9.966, 3.052]], "Sb": [[6.951, 12.63, 9.602], [10.96, 4.95, 12.604], [10.767, 8.436, 1.283], [10.014, 11.755, 2.509], [10.913, 10.775, 11.436], [7.536, 4.344, 11.796], [6.713, 8.835, 10.088], [4.126, 7.483, 2.497], [10.644, 1.139, 12.556], [7.24, 7.619, 0.945], [0.84, 12.016, 2.521], [9.47, 11.895, 7.32]], "Te": [[6.144, 12.81, 3.329], [2.077, 7.239, 0.394], [1.196, 12.589, 6.078], [12.283, 3.266, 8.782], [4.249, 3.098, 5.006], [7.021, 1.506, 12.266], [4.064, 6.614, 5.716], [4.012, 5.51, 8.213], [11.427, 1.687, 3.384], [1.314, 9.953, 10.439], [3.083, 6.742, 10.908], [4.413, 13.172, 1.149], [10.211, 6.201, 7.374], [10.393, 3.534, 5.22], [6.08, 2.378, 3.141], [2.079, 4.611, 1.318]]}}, "notes_on_the_results": {"why_null": "Values of r2scan_gap_ev and hse06_gap_ev that aren't known to be sound are left out."}, "run_times": ["the first learned potential's quench at 0.5 K/ps in LAMMPS, 4 melts to a run, 4 runs (399 to 401 atoms): 6,055 to 7,322 s each on 4 vCPUs (AMD EPYC).", "the second learned potential's quench at 0.5 K/ps in LAMMPS, 16 melts to a run: 5,535 s on 16 vCPUs (AMD EPYC).", "the second learned potential's quench of small cells in LAMMPS, 6 cells to a run: 145 s on 8 vCPUs (AMD EPYC).", "r²SCAN-D3 relaxation of the atoms in the DFT code, 6 cells to a run: 1,549 s on 16 vCPUs (Intel Xeon).", "HSE06 single point, 6 cells to a run: 169 s on 16 vCPUs (Intel Xeon).", "r²SCAN-D3 single point, 6 cells to a run: 47 s on 16 vCPUs (Intel Xeon)."]}